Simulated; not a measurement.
{"material": "R32 Ni₃Se₂(01-12) on P6₃/mmc BaAgP(10-10)", "family": "metals on semiconductors and insulators", "design": {"substrate": "BaAgP", "film": "Ni3Se2", "fit": 1}, "method": "One abrupt interface between two stoichiometric slabs in vacuum, at 0 K, with the film strained to the substrate. Indices are on the axes of each space group's standard setting. Each crystal was relaxed beforehand in r²SCAN+rVV10 in VASP. The learned potential PET-MAD ranked its faces and endings, and with D3 chose the arrangement, and but for magnetic metals and some other magnets set the film's thinning and inner displacements and each slab's far face, which DFT holds as they are. r²SCAN+rVV10 in our DFT code (PAW, 480 eV, dipole correction) relaxed up to 6 Å on each side of the interface, and the same atoms of each slab alone, for up to three pairs of endings. The values are those of the pair with the highest work of separation less the cost of its two cuts, which is the potential's less what the bare slabs gain in DFT. Band edges are those of the unstrained bulk crystals in HSE06, plus any spin–orbit shift from r²SCAN in VASP, lined up by the atoms' potentials in each slab's middle, and followed to the interface along any field there.", "check_against_measurements": {"summary": "The barriers were compared with published measurements on 249 pairs, whatever face was measured and with a pair's two barriers related by its measured gap, and were 0.45 eV off for electrons and 0.53 for holes (root mean square), with the largest misses on wide gaps. Their differences between two substrates under one metal beat predicting none, though for electrons only narrowly without the gaps of over 5 eV, but those between two metals on one substrate didn't: they were 0.44 eV off against 0.38, though 70% of those measured at 0.2 eV or more had the right sign. The works were compared with those of 62 pairs, mostly from liquid drops on ceramics or glass and then raised by 28% (the median by which the solid metals' calculated surface energies exceed their liquids' measured surface tensions), and were 0.76 J/m² too high on average, most of all on nitrides, SiC and diamond, and their differences were worse than predicting none (1.04 against 0.54 J/m²). The dipole is unchecked. Where two metals' barriers were calculated to differ by 0.65 eV or more, the measured difference was typically a third of that, so a ranking of metals is the calculation's, and may not hold in real contacts. The 25 electron barriers that were calculated at 0.6 eV or less, with 1.5 eV or more for holes, were 0.5 eV too low on average. About a fifth of the library was added after this comparison: most of its magnets, ordered alloys and semimetals, every crystal of over 24 atoms, and those with Pr, Nd or a noble gas. Eleven electron barriers with those metals, seven of them Cr's, were then 0.77 eV off, or 0.43 without Cr on BN, which was 2.2 eV too low. Three more were stopped unfinished.", "properties": {"electron barrier": {"bar": "missed, with an error in a change of substrate of 0.63 eV, against a bar of 0.40 and 1.31 for predicting no change", "least_change_taken_as_resolved": "0.65 eV"}, "hole barrier": {"bar": "missed, with an error in a change of substrate of 0.80 eV, against a bar of 0.40 and 1.71 for predicting no change", "least_change_taken_as_resolved": "0.8 eV"}}, "failed": {"a barrier's change between two metals on one substrate": "an error of 0.44 eV, against a bar of 0.40 and 0.38 for predicting no change", "work of separation": "an error in a change of 1.04 J/m², against a bar of 0.45 and 0.54 for predicting no change"}}, "known_limit": "Against measurements of liquid metals on crystals with a gap, this method's works of separation did worse than predicting no change. They are those of ideal, clean faces, and can be many times the measured ones, above all on diamond, SiC and nitrides.", "warnings": ["Nothing tests how far the two crystals would react in time, or whether this interface could be grown. Other faces, endings or oxygen contents can give very different values."], "caution": "Some of these results are doubtful; see the notes after them.", "substrate": {"formula": "BaAgP", "space_group": "P6_3/mmc", "lattice_lengths_A": [4.484, 4.484, 8.865], "face": "(10-10)", "cells_in_the_ending": 1, "outer_planes_before_relaxing": "Ag, P at 1.3 Å, Ba₂ at 2.6 Å", "on_the_relaxed_bare_face": "each element's outermost atom lies at a depth of 0.0 Å for Ag, 0.9 Å for P and 2.2 Å for Ba", "hse06_gap_eV": 0.73, "r2scan_rvv10_gap_without_spin_orbit_coupling_eV": 0.39, "spin_orbit_coupling_included": true, "bare_ionisation_energy_eV": 3.64, "bare_electron_affinity_eV": 2.91}, "film": {"formula": "Ni3Se2", "space_group": "R32", "lattice_lengths_A": [5.96, 5.96, 7.173], "face": "(01-12)", "cells_in_the_ending": 1, "outer_planes_before_relaxing": "Se, Ni at 0.8 Å, Ni at 1.5 Å, Ni at 2.3 Å (the cut goes through a plane of Se₂, and leaves it partly filled, with Se)", "on_the_relaxed_bare_face": "each element's outermost atom lies at a depth of 0.0 Å for Se and 0.8 Å for Ni", "note": "The lattice lengths are the unstrained crystal's, and the bare levels the strained film's.", "bare_work_function_eV": 4.88}, "fit": "5 cells of Ni₃Se₂(01-12) on 3 of BaAgP(10-10), with [21-3-2] along [1-21-3], in 119.2 Å² and 208 atoms; the film is strained by +0.1% and −4.5% in the plane and +2.5% along its normal", "values": {"electron_barrier_eV": 0.66, "hole_barrier_eV": 0.08, "work_of_separation_J_per_m2": 1.41, "shortest_distance_across_A": 2.2, "interface_dipole_eV": 1.32}, "standard_errors": {"electron_barrier_eV": 0.2, "hole_barrier_eV": 0.2, "interface_dipole_eV": 0.2}, "definitions": {"electron_barrier_eV": "The substrate's conduction edge less the Fermi level.", "hole_barrier_eV": "The Fermi level less the substrate's valence edge.", "work_of_separation_J_per_m2": "The energy to part the interface into two relaxed slabs, with the film still strained.", "shortest_distance_across_A": "The shortest distance between an atom of the substrate and one of the film.", "interface_dipole_eV": "How far joining raises the film's levels against the substrate's, from where a common vacuum level puts them.", "standard_errors": "Rough allowances for tied endings, a field in a slab, charge in r²SCAN's bands or a semimetal's gap on the k-mesh. They aren't statistical, and leave out the method's own error."}, "search": ["the learned potential PET-MAD, with D3's dispersion, relaxed 32 placings, and has a work of separation of 1.47 J/m² for this one", "BaAgP ends, before relaxing and in one cell of its face, in Ag, P at 1.3 Å, Ba₂ at 2.6 Å", "Ni₃Se₂ ends, before relaxing and in one cell of its face, in Se, Ni at 0.8 Å, Ni at 1.5 Å, Ni at 2.3 Å (the cut goes through a plane of Se₂, and leaves it partly filled, with Se)", "Ni₃Se₂ is chiral, and the search may have laid it in either hand"], "other_endings": [], "bonding": "shortest distance across 2.20 Å (Ni–P, the film's atom first); contacts within 1.17 times their covalent radii and 0.7 Å of both atoms' shortest: Ni–P 4.2 per nm² at 2.20–2.32 Å, Se–P 0.8 per nm² at 2.37 Å, Ni–Ag 10.9 per nm² at 2.53–2.98 Å, Se–Ag 0.8 per nm² at 2.82 Å, Se–Ba 7.5 per nm² at 3.09–3.79 Å, Ni–Ba 3.4 per nm² at 3.33–3.95 Å", "structure": {"cell_A": [[4.484, 8.865, 0.0], [-8.967, 8.865, 0.0], [0.0, 0.0, 50.4]], "symbols": "Ag P Ba Ba Ag P Ag P Ba Ba Ag P Ag P Ba Ba Ag P Ag P Ba Ba Ag P Ag P Ba Ba Ag P Ag P Ba Ba P Ag Ag P Ba Ba Ag P Ag P Ba Ba Ag P Ag P Ba Ba Ag P Ag P Ba Ba Ag P Ag P Ba Ba Ag P Ag P Ba Ba P Ag Ag P Ba Ba Ag P Ag P Ba Ba Ag P Ag P Ba Ba Ag P Ag P Ba Ba Ag P Ag P Ba Ba Ag P Ag P Ba Ba P Ag Se Ni Ni Ni Se Se Ni Ni Ni Se Se Ni Ni Ni Se Se Ni Ni Ni Se Se Ni Ni Ni Se Se Ni Ni Ni Se Se Ni Ni Ni Se Se Ni Ni Ni Se Se Ni Ni Ni Se Se Ni Ni Ni Se Se Ni Ni Ni Se Se Ni Ni Ni Se Se Ni Ni Ni Se Se Ni Ni Ni Se Se Ni Ni Ni Se Se Ni Ni Ni Se Se Ni Ni Ni Se Se Ni Ni Ni Se Se Ni Ni Ni Se Se Ni Ni Ni Se", "substrate_atoms": 108, "positions_from_the_learned_potential_A": [[-2.24, 15.51, 7.15], [-4.48, 15.51, 8.12], [-2.24, 8.9, 9.43], [-2.24, 13.27, 9.43], [-4.49, 6.65, 10.69], [0.0, 11.08, 10.66], [-2.24, 11.08, 12.01], [-6.73, 6.65, 11.96], [-4.48, 8.86, 13.29], [-4.48, 13.3, 13.29], [-2.24, 15.51, 14.58], [-2.24, 11.08, 14.58], [-4.48, 11.08, 15.88], [-4.48, 15.51, 15.88], [-2.24, 8.86, 17.17], [-2.24, 13.3, 17.17], [-4.48, 6.65, 18.46], [-0.0, 11.08, 18.46], [-2.24, 11.08, 19.76], [-6.73, 6.65, 19.76], [-4.48, 8.86, 21.05], [-4.48, 13.3, 21.05], [-2.24, 15.51, 22.35], [-2.24, 11.08, 22.35], [-4.48, 11.08, 23.64], [-4.48, 15.51, 23.64], [-2.24, 8.86, 24.94], [-2.24, 13.3, 24.94], [-4.47, 6.64, 26.18], [-0.02, 11.05, 26.3], [-2.27, 11.11, 27.62], [-2.25, 15.5, 27.41], [-4.7, 8.67, 28.81], [-4.48, 13.83, 29.18], [-2.09, 11.4, 30.21], [-4.42, 11.11, 30.92], [2.24, 6.65, 7.15], [0.0, 6.65, 8.12], [-6.72, 8.9, 9.43], [-6.73, 13.27, 9.43], [-4.49, 15.51, 10.69], [-4.48, 11.08, 10.66], [-6.72, 11.08, 12.01], [2.24, 6.65, 11.96], [-8.97, 8.86, 13.29], [0.0, 4.43, 13.29], [2.24, 6.65, 14.58], [-6.73, 11.08, 14.58], [0.0, 2.22, 15.88], [0.0, 6.65, 15.88], [-6.73, 8.86, 17.17], [-6.73, 13.3, 17.17], [-4.48, 15.51, 18.46], [-4.48, 11.08, 18.46], [-6.73, 11.08, 19.76], [2.24, 6.65, 19.76], [-8.97, 8.86, 21.05], [0.0, 4.43, 21.05], [2.24, 6.65, 22.35], [-6.73, 11.08, 22.35], [0.0, 2.22, 23.64], [0.0, 6.65, 23.64], [-6.73, 8.86, 24.94], [-6.73, 13.3, 24.94], [-4.49, 15.46, 26.19], [-4.46, 11.05, 26.28], [-6.66, 11.17, 27.47], [2.24, 6.65, 27.41], [4.4, 8.89, 28.62], [0.04, 4.45, 28.84], [-6.73, 11.2, 30.03], [0.08, 2.03, 31.31], [-2.24, 6.65, 7.15], [-4.48, 6.65, 8.12], [2.25, 8.9, 9.43], [-2.24, 4.4, 9.43], [-0.0, 6.65, 10.69], [0.0, 2.22, 10.66], [-2.24, 2.22, 12.01], [-2.24, 6.65, 11.96], [0.0, 8.86, 13.29], [-4.48, 4.43, 13.29], [-2.24, 6.65, 14.58], [2.24, 11.08, 14.58], [0.0, 11.08, 15.88], [-4.48, 6.65, 15.88], [2.24, 8.86, 17.17], [-2.24, 4.43, 17.17], [-0.0, 6.65, 18.46], [-0.0, 2.22, 18.46], [-2.24, 2.22, 19.76], [-2.24, 6.65, 19.76], [0.0, 8.86, 21.05], [-4.48, 4.43, 21.05], [-2.24, 6.65, 22.35], [2.24, 11.08, 22.35], [0.0, 11.08, 23.64], [-4.48, 6.65, 23.64], [2.24, 8.86, 24.94], [-2.24, 4.43, 24.94], [-0.01, 6.67, 26.22], [-0.01, 2.27, 26.25], [2.17, 11.05, 27.64], [-2.24, 6.65, 27.43], [0.04, 8.47, 29.18], [-4.35, 4.48, 28.75], [2.3, 10.69, 30.28], [0.13, 10.81, 31.48], [-1.0, 8.27, 43.25], [-3.04, 7.88, 42.35], [-3.31, 5.62, 41.54], [-1.46, 9.04, 40.96], [0.08, 5.56, 40.29], [-2.91, 7.44, 40.07], [-2.04, 5.39, 39.41], [-4.61, 8.29, 38.68], [-0.24, 6.27, 37.94], [-1.29, 8.22, 37.23], [-1.68, 4.7, 37.1], [-3.4, 8.02, 36.41], [-3.36, 5.55, 35.67], [-1.57, 8.88, 34.92], [0.02, 5.51, 34.3], [-3.04, 7.3, 34.16], [-2.14, 5.3, 33.48], [-0.84, 8.26, 32.47], [-0.24, 5.89, 32.02], [-2.13, 5.06, 31.12], [-3.69, 13.59, 43.25], [-5.73, 13.2, 42.35], [-6.0, 10.94, 41.54], [-4.15, 14.36, 40.96], [-2.61, 10.88, 40.29], [-5.6, 12.76, 40.07], [-4.73, 10.71, 39.41], [1.67, 4.74, 38.68], [-2.93, 11.58, 37.94], [-3.98, 13.54, 37.23], [-4.37, 10.02, 37.1], [-6.12, 13.34, 36.39], [-6.02, 10.93, 35.64], [-4.34, 14.2, 34.91], [-2.65, 10.81, 34.32], [-5.79, 12.69, 33.98], [-4.73, 10.77, 33.42], [-3.61, 15.08, 32.72], [-2.33, 10.27, 32.08], [-2.67, 8.2, 31.1], [2.58, 10.05, 43.25], [0.55, 9.66, 42.35], [0.28, 7.39, 41.54], [2.12, 10.81, 40.96], [3.66, 7.34, 40.29], [0.67, 9.21, 40.07], [1.55, 7.16, 39.41], [-1.02, 10.06, 38.68], [3.35, 8.04, 37.94], [2.3, 9.99, 37.23], [1.91, 6.48, 37.1], [0.19, 9.8, 36.38], [0.28, 7.36, 35.66], [1.96, 10.69, 34.79], [3.62, 7.27, 34.14], [0.59, 9.04, 34.04], [1.48, 7.06, 33.29], [-2.11, 3.04, 32.28], [3.48, 7.55, 31.8], [1.92, 5.94, 31.23], [-4.59, 6.5, 43.25], [-2.14, 14.98, 42.35], [-2.41, 12.71, 41.54], [-5.05, 7.27, 40.96], [-3.51, 3.79, 40.29], [-2.02, 14.53, 40.07], [-1.14, 12.48, 39.41], [-3.72, 15.38, 38.68], [-3.82, 4.49, 37.94], [-4.88, 6.44, 37.23], [-0.78, 11.8, 37.1], [-2.53, 15.12, 36.43], [-2.44, 12.67, 35.7], [-5.2, 7.19, 34.92], [-3.69, 3.71, 34.15], [-2.12, 14.43, 34.24], [-1.44, 12.42, 33.24], [-4.38, 8.45, 32.67], [-4.17, 4.71, 32.08], [-1.83, 13.64, 31.24], [-7.28, 11.82, 43.25], [-0.35, 2.57, 42.35], [3.87, 9.16, 41.54], [1.23, 3.72, 40.96], [-6.2, 9.11, 40.29], [-0.22, 2.12, 40.07], [-8.31, 8.94, 39.41], [-1.92, 2.97, 38.68], [-6.51, 9.81, 37.94], [1.4, 2.9, 37.23], [-7.96, 8.25, 37.1], [-0.73, 2.7, 36.36], [3.86, 9.14, 35.6], [1.08, 3.57, 34.88], [-6.19, 9.13, 34.08], [-0.4, 2.02, 33.99], [-8.37, 8.86, 33.28], [-6.57, 12.53, 31.79], [-6.5, 9.8, 31.78], [-7.71, 7.85, 31.2]], "relaxed_positions_A": [[-2.24, 15.51, 7.15], [-4.48, 15.51, 8.12], [-2.24, 8.9, 9.43], [-2.24, 13.27, 9.43], [-4.49, 6.65, 10.69], [0.0, 11.08, 10.66], [-2.24, 11.08, 12.01], [-6.73, 6.65, 11.96], [-4.48, 8.86, 13.29], [-4.48, 13.3, 13.29], [-2.24, 15.51, 14.58], [-2.24, 11.08, 14.58], [-4.48, 11.08, 15.88], [-4.48, 15.51, 15.88], [-2.24, 8.86, 17.17], [-2.24, 13.3, 17.17], [-4.48, 6.65, 18.46], [0.0, 11.08, 18.46], [-2.24, 11.08, 19.76], [-6.73, 6.65, 19.76], [-4.48, 8.86, 21.05], [-4.48, 13.3, 21.05], [-2.24, 15.51, 22.35], [-2.24, 11.08, 22.35], [-4.48, 11.08, 23.64], [-4.48, 15.51, 23.64], [-2.24, 8.86, 24.94], [-2.24, 13.3, 24.94], [-4.47, 6.65, 26.17], [-0.04, 11.02, 26.32], [-2.28, 11.13, 27.63], [-2.23, 15.48, 27.43], [-4.67, 8.65, 28.83], [-4.44, 13.91, 29.27], [-2.05, 11.35, 30.22], [-4.41, 11.1, 30.92], [2.24, 6.65, 7.15], [0.0, 6.65, 8.12], [-6.72, 8.9, 9.43], [-6.73, 13.27, 9.43], [-4.49, 15.51, 10.69], [-4.48, 11.08, 10.66], [-6.72, 11.08, 12.01], [2.24, 6.65, 11.96], [-8.97, 8.86, 13.29], [0.0, 4.43, 13.29], [2.24, 6.65, 14.58], [-6.73, 11.08, 14.58], [0.0, 2.22, 15.88], [0.0, 6.65, 15.88], [-6.73, 8.86, 17.17], [-6.73, 13.3, 17.17], [-4.48, 15.51, 18.46], [-4.48, 11.08, 18.46], [-6.73, 11.08, 19.76], [2.24, 6.65, 19.76], [-8.97, 8.86, 21.05], [0.0, 4.43, 21.05], [2.24, 6.65, 22.35], [-6.73, 11.08, 22.35], [0.0, 2.22, 23.64], [0.0, 6.65, 23.64], [-6.73, 8.86, 24.94], [-6.73, 13.3, 24.94], [-4.47, 15.47, 26.2], [-4.45, 11.03, 26.29], [-6.63, 11.17, 27.51], [2.27, 6.68, 27.43], [4.44, 8.92, 28.65], [0.15, 4.55, 28.8], [-6.73, 11.2, 30.05], [0.13, 2.27, 31.37], [-2.24, 6.65, 7.15], [-4.48, 6.65, 8.12], [2.25, 8.9, 9.43], [-2.24, 4.4, 9.43], [-0.0, 6.65, 10.69], [0.0, 2.22, 10.66], [-2.24, 2.22, 12.01], [-2.24, 6.65, 11.96], [0.0, 8.86, 13.29], [-4.48, 4.43, 13.29], [-2.24, 6.65, 14.58], [2.24, 11.08, 14.58], [0.0, 11.08, 15.88], [-4.48, 6.65, 15.88], [2.24, 8.86, 17.17], [-2.24, 4.43, 17.17], [0.0, 6.65, 18.46], [0.0, 2.22, 18.46], [-2.24, 2.22, 19.76], [-2.24, 6.65, 19.76], [0.0, 8.86, 21.05], [-4.48, 4.43, 21.05], [-2.24, 6.65, 22.35], [2.24, 11.08, 22.35], [0.0, 11.08, 23.64], [-4.48, 6.65, 23.64], [2.24, 8.86, 24.94], [-2.24, 4.43, 24.94], [0.01, 6.69, 26.2], [0.05, 2.29, 26.27], [2.24, 11.04, 27.31], [-2.21, 6.63, 27.44], [0.03, 8.47, 29.16], [-4.27, 4.49, 28.7], [2.44, 9.9, 31.05], [0.13, 10.69, 31.55], [-1.07, 8.29, 43.29], [-3.1, 7.9, 42.39], [-3.37, 5.63, 41.59], [-1.53, 9.05, 41.0], [0.02, 5.57, 40.33], [-2.98, 7.45, 40.11], [-2.1, 5.4, 39.45], [-4.67, 8.3, 38.73], [-0.3, 6.28, 37.99], [-1.35, 8.23, 37.27], [-1.74, 4.72, 37.14], [-3.48, 8.01, 36.44], [-3.42, 5.54, 35.7], [-1.65, 8.88, 34.95], [-0.03, 5.53, 34.32], [-3.09, 7.28, 34.18], [-2.17, 5.25, 33.48], [-0.88, 8.32, 32.56], [-0.26, 5.89, 32.02], [-2.0, 4.69, 31.15], [-3.76, 13.6, 43.29], [-5.79, 13.22, 42.39], [-6.06, 10.95, 41.59], [-4.22, 14.37, 41.0], [-2.67, 10.89, 40.33], [-5.67, 12.77, 40.11], [-4.79, 10.72, 39.45], [1.6, 4.76, 38.73], [-2.99, 11.6, 37.99], [-4.04, 13.55, 37.27], [-4.43, 10.04, 37.14], [-6.17, 13.35, 36.46], [-6.06, 10.97, 35.67], [-4.44, 14.24, 34.99], [-2.71, 10.84, 34.35], [-5.85, 12.71, 34.01], [-4.79, 10.81, 33.42], [-3.85, 15.33, 32.9], [-2.37, 10.26, 32.15], [-2.67, 8.18, 31.16], [2.52, 10.06, 43.29], [0.48, 9.67, 42.39], [0.22, 7.4, 41.59], [2.06, 10.82, 41.0], [3.6, 7.35, 40.33], [0.61, 9.23, 40.11], [1.49, 7.17, 39.45], [-1.09, 10.07, 38.73], [3.29, 8.05, 37.99], [2.24, 10.0, 37.27], [1.85, 6.49, 37.14], [0.11, 9.8, 36.43], [0.21, 7.37, 35.72], [1.91, 10.69, 34.95], [3.5, 7.35, 34.24], [0.52, 9.06, 34.16], [1.4, 7.1, 33.32], [-2.12, 2.78, 32.59], [3.29, 7.95, 31.82], [1.92, 5.97, 31.3], [-4.65, 6.51, 43.29], [-2.21, 14.99, 42.39], [-2.47, 12.72, 41.59], [-5.11, 7.28, 41.0], [-3.57, 3.8, 40.33], [-2.08, 14.54, 40.11], [-1.2, 12.49, 39.45], [-3.78, 15.39, 38.73], [-3.88, 4.5, 37.99], [-4.94, 6.46, 37.27], [-0.84, 11.81, 37.14], [-2.59, 15.14, 36.44], [-2.5, 12.72, 35.71], [-5.25, 7.19, 34.93], [-3.72, 3.7, 34.22], [-2.23, 14.46, 34.2], [-1.44, 12.43, 33.29], [-4.4, 8.49, 32.71], [-4.07, 4.49, 32.02], [-1.7, 13.5, 31.17], [-7.34, 11.83, 43.29], [-0.41, 2.58, 42.39], [3.81, 9.17, 41.59], [1.16, 3.73, 41.0], [-6.26, 9.12, 40.33], [-0.29, 2.13, 40.11], [-8.37, 8.95, 39.45], [-1.98, 2.98, 38.73], [-6.57, 9.82, 37.99], [1.34, 2.91, 37.27], [-8.02, 8.26, 37.14], [-0.79, 2.71, 36.44], [3.81, 9.17, 35.68], [1.04, 3.62, 34.97], [-6.22, 9.16, 34.12], [-0.42, 2.07, 34.13], [-8.44, 8.95, 33.35], [-6.52, 12.54, 31.77], [-6.54, 9.82, 31.79], [-7.76, 7.85, 31.27]], "largest_force_eV_per_A": 0.044}, "notes_on_the_results": {"warnings": ["The Fermi level has reached r²SCAN's own valence band, whose carriers hold it back, so the barriers are less sure. The edges are read just behind the relaxed atoms.", "The joined cell has rearranged, moving an atom of P in BaAgP by 1.5 Å and an atom of Se in Ni₃Se₂ by 2.6 Å, and another search could end elsewhere.", "The crystals have begun to react or mix, and the values include that. These atoms have lost at least half of their shortest bonds to their own crystal, and are bonded to the other: 1 Se of Ni₃Se₂ (from Ni to P)."]}, "run_times": ["structure search with the learned potential PET-MAD and D3 (208 atoms): 464 s on 16 vCPUs (AMD EPYC).", "r²SCAN+rVV10 potentials and edges of a bulk crystal in our DFT code (6 atoms): 8 s on 16 vCPUs (AMD EPYC).", "HSE06 band edges of a bulk crystal in our DFT code (6 atoms): 8 s on 16 vCPUs (AMD EPYC).", "r²SCAN+rVV10 relaxation of a slab in our DFT code, 3 runs (100 to 208 atoms): 220 to 1,112 s each on 16 vCPUs (Intel Xeon).", "r²SCAN+rVV10 single point of a slab in our DFT code (208 atoms): 741 s on 60 vCPUs (Intel Xeon).", "r²SCAN+rVV10 single point of a slab in our DFT code, 2 runs (100 to 108 atoms): 167 to 386 s each on 16 vCPUs (Intel Xeon)."]}